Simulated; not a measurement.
{"film": "amorphous In–Zn oxide (In:Zn = 5:1)", "defect": "one added F", "series": "Added F atoms in amorphous In–Zn oxide (In:Zn = 5:1), from site to site", "method": "Plane-wave PAW DFT in our DFT code, at the one k-point (¼, ¼, ¼) and at the film's own fixed lattice. r²SCAN found the structures, with the middle of a smooth cutoff at 330 eV in the searches and then at 540 eV. HSE06, DD-PBE0 and HISS are single points at those structures, at 510 eV. DD-PBE0 has 1/ε∞ = 0.244 of exact exchange, by the film's calculated ε∞, and HISS is a double range-separated hybrid. An even number of electrons was relaxed without spin, and then tested for a lower magnetic state in r²SCAN, but not in the hybrids. \"HSE06, relaxed\" is no single point, but has each structure converged again in HSE06. At each charge DFT relaxed starting structures about the site. Where a first round of those gave a form of the wanted sort, with an even number of electrons, a learned potential proposed more. The lowest form of that sort was taken, which needn't be the lowest in the cell. Where hops were searched, it then settled, step by step, into any lower minimum that it reaches with its charge kept, either over less than 0.2 eV or, if that minimum is no hop away, by a way no higher than its lowest hop. The film wasn't annealed about it. Only the ion F⁻ was searched, between the film's atoms or in the place of an O that it pushes out. The first starts lay within about 3.5 Å of the chosen O, and were followed wherever they relaxed to. A hop moves the defect by over 1.5 Å, or changes which anions are bonded to each other. It keeps its charge all the way, and in r²SCAN has a barrier back of at least 0.15 eV. Ways on which the charge leaves for a band weren't aimed at, and don't count. A move of under 2.5 Å counts only if the ion both loses a metal and gains one. Changing places with an O was hardly searched. A hop may only cross the void that it's in, and leaving that can take several times as much, so the lowest doesn't show how mobile it is. A hop's barrier is r²SCAN's highest saddle over the start, with no zero-point energy or correction for images. Where it has several, those within 0.1 eV of that one were tested too, and some lower ones, as where its prefactor is large. Its rate adds the waiting time over any of them that lengthens the wait by a quarter or more in some method. An untested one may still be the slowest. A rate is along that one way, and counts no time in any minimum but the start. A hop's end may fall further. A single hop may be undone, so these aren't the activation energies of diffusion. Climbing-image nudged elastic bands (NEBs) ran towards the likeliest neighbouring minima. A saddle was sought at each hump, and any that converged was relaxed down both sides, until saddles, or NEBs with no hump, joined the two ends, or a few rounds had run. The lowest hops found are given, with each sort of end in turn. Rates are from harmonic transition-state theory with quantum modes and no thermal expansion, times Skodje and Truhlar's tunnelling factor for a parabolic barrier. A prefactor is one saddle's rate divided by exp(−barrier/kT), so it includes the zero-point energy, which the barrier leaves out. Every method's rate has r²SCAN's prefactor, in which any other mode within 15 cm⁻¹ of zero counts as 15. The modes are the whole cell's, at the lower cutoff. Structures and charges are r²SCAN's. A way that was still unjoined after a few rounds of NEBs was dropped, unless those put it under every joined hop, in which case more were run. In, Ga and Zn count as bonded to O, F or N within 2.65, 2.35 and 2.5 Å, and to Cl within 0.35 more. Two anions are bonded within 2.1 Å, or 2.3 with Cl. A metal's count of O leaves out an added O₂. Its bond to O is broken or made if it passes that length by 0.15 Å on both sides.", "film's_making": "The film is modelled by 7 cubic, periodic and stoichiometric cells of 174 atoms, with no surface and no hydrogen of their own. A learned potential cooled each from a melt, at 30 K/ps from 1,900 to 700 K, at no pressure. Most compositions were cooled more slowly, but those like this one then tend to crystallise. 1 more of this film's cells was dropped for beginning to crystallise. r²SCAN relaxed the cells to zero pressure, though a cube keeps a shear stress of about 1 GPa, and aged them: it put a vacancy (neutral, and +2) or a proton at each O, or a hydride beside each metal atom, relaxed, undid that and relaxed again, and kept any form that was over 0.04 eV lower with no O–O or metal–metal bond. A wider search can still find lower ones. A sputtered or ALD film isn't made so, and its structure may differ.", "known_errors": "At 14 sites of seven such defects in two compositions, r²SCAN's search was repeated with about twice the starts and paths. Two, of F and Cl in an O's place, found lower starts and hadn't ended. Of the others' 14 lowest barriers, eight stayed within 0.05 eV, and six fell, by 3 to 23%, so a lower hop is often missed. Converged again in cells four times as large, in r²SCAN at the lower cutoff, 13 barriers moved by 0.06 eV (root mean square; 4% of their mean), and one of them by about 20%. Another, which moves 26 atoms, didn't converge there. At the same structures, 94 r²SCAN barriers, none of them O₂'s, differed in VASP by 0.05 eV (root mean square; 4% of their mean), and the oxide ion's by 9%. Against the RPA at the same structures, 131 barriers of F, Cl, N₂ and the oxide ion differed by 8% in r²SCAN, 4% in HSE06, 5% in DD-PBE0 and 14% in HISS (root mean squares, over their mean of 1.3 eV). These defects' prefactors weren't tested, and nor was the harmonic approximation.", "lab_check": "We know of no measured barrier or rate that is surely this defect's, so these values are unchecked.", "cell": {"atoms": "In60 Zn12 O102", "side_Å": 13.24, "film's_density_g/cm³": 6.63}, "site": "cell 3, site 164, an O that was chosen at random, apart from its cell's others, though its defect then led to a lower form of the cell", "charges": [{"charge": "−1", "start": {"it_is": "a fluoride ion", "its_anions": [{"atom": "F", "its_metals_(and_how_many_O_each_has)": "In at 2.16 Å (5 O), In at 2.40 Å (5 O), In at 2.47 Å (5 O), In at 2.50 Å (5 O)", "Bader_charge_e": -0.81}]}, "search": "21 relaxations at neighbouring places, 24 NEBs and 28 saddles, some of which may be the same", "hops": [{"hop": "F moves to another place", "its_move_Å": 3.84, "its_metals": {"kept": "In", "lost": "In3", "gained": "In2"}, "saddles_on_the_way": 3, "film's_change": {"furthest_move": "F by 3.84 Å", "move_over_0.5_Å": "1 F and 5 O", "bonds_broken": "4 In–O", "bonds_made": "3 In–O and 1 Zn–O"}, "saddle": {"its_unstable_mode_moves_most": "F", "its_anions": [{"atom": "F", "its_metals_(and_how_many_O_each_has)": "In at 2.07 Å (4 O), In at 2.18 Å (5 O), In at 2.58 Å (4 O)", "Bader_charge_e": -0.8}], "atoms_within_3.5_Å_of_the_moving_F_xyz": "F 0.00 0.00 0.00; In 1.73 1.05 0.44; In -1.17 0.43 1.79; O 0.23 -0.89 -2.20; O -1.87 -1.49 0.54; In -1.69 -1.18 -1.56; O 0.36 1.87 1.78; O 0.01 -1.04 2.61; In -0.15 -2.62 1.32; O -2.43 1.79 0.85; O 2.27 1.60 -1.47; O -0.89 2.14 -2.14; In 0.80 1.06 -2.89; O 3.16 -0.50 0.85; In 1.81 -2.13 -1.89; O 0.59 -3.39 -0.48", "imaginary_wavenumber_cm⁻¹": 92}, "end": {"it_is": "a fluoride ion", "its_anions": [{"atom": "F", "its_metals_(and_how_many_O_each_has)": "In at 2.17 Å (6 O), In at 2.18 Å (5 O), In at 2.20 Å (5 O)", "Bader_charge_e": -0.79}]}, "end_over_the_start_eV": {"r²SCAN": 0.51, "HSE06": 0.44, "DD-PBE0": 0.44, "HISS": 0.36, "HSE06, relaxed": 0.43}, "barrier_eV": {"r²SCAN": 0.93, "HSE06": 0.73, "DD-PBE0": 0.74, "HISS": 0.59, "HSE06, relaxed": 0.71}, "barrier's_range_across_methods": {"eV": 0.35, "percent_of_their_mean": 47}, "zero-point_change_eV": 0.07, "rates": {"100 °C": {"prefactor_THz": 0.23, "log10_of_the_rate_per_second": {"r²SCAN": -1.2, "HSE06": 1.5, "DD-PBE0": 1.3, "HISS": 3.5, "HSE06, relaxed": 1.8}, "range_in_decades": 4.7}, "250 °C": {"prefactor_THz": 0.34, "log10_of_the_rate_per_second": {"r²SCAN": 2.5, "HSE06": 4.5, "DD-PBE0": 4.4, "HISS": 5.9, "HSE06, relaxed": 4.7}, "range_in_decades": 3.3}, "400 °C": {"prefactor_THz": 0.4, "log10_of_the_rate_per_second": {"r²SCAN": 4.6, "HSE06": 6.1, "DD-PBE0": 6.0, "HISS": 7.2, "HSE06, relaxed": 6.3}, "range_in_decades": 2.6}}}, {"hop": "F moves to another place", "its_move_Å": 2.91, "its_metals": {"kept": "In", "lost": "In3", "gained": "In"}, "saddles_on_the_way": 1, "film's_change": {"furthest_move": "F by 2.91 Å", "move_over_0.5_Å": "1 F, 4 O and 1 In", "bonds_broken": "4 In–O", "bonds_made": "2 In–O"}, "saddle": {"its_unstable_mode_moves_most": "F", "its_anions": [{"atom": "F", "its_metals_(and_how_many_O_each_has)": "In at 2.10 Å (4 O), In at 2.16 Å (5 O)", "Bader_charge_e": -0.79}], "atoms_within_3.5_Å_of_the_moving_F_xyz": "F 0.00 0.00 0.00; In -1.83 0.49 0.90; In 2.14 -0.15 0.29; O -0.74 0.19 -2.30; O 1.25 0.72 1.98; O -2.27 -1.41 0.04; O 1.99 1.44 -1.53; In -1.45 -1.73 -1.93; O 0.77 -2.27 1.95; O 2.42 -1.34 -1.41; In -0.99 -2.84 0.98; In 1.22 -0.08 -2.94; O -1.41 -0.06 2.86; O 0.01 -3.11 -0.87; In 1.25 3.16 -0.69", "imaginary_wavenumber_cm⁻¹": 74}, "end": {"it_is": "a fluoride ion", "its_anions": [{"atom": "F", "its_metals_(and_how_many_O_each_has)": "In at 2.07 Å (4 O), In at 2.13 Å (4 O)", "Bader_charge_e": -0.79}]}, "end_over_the_start_eV": {"r²SCAN": 0.25, "HSE06": 0.03, "DD-PBE0": 0.04, "HISS": -0.21, "HSE06, relaxed": 0.03}, "barrier_eV": {"r²SCAN": 1.01, "HSE06": 0.89, "DD-PBE0": 0.9, "HISS": 0.83, "HSE06, relaxed": 0.85}, "barrier's_range_across_methods": {"eV": 0.18, "percent_of_their_mean": 21}, "zero-point_change_eV": 0.03, "rates": {"100 °C": {"prefactor_THz": 1.6, "log10_of_the_rate_per_second": {"r²SCAN": -1.4, "HSE06": 0.2, "DD-PBE0": 0.1, "HISS": 1.0, "HSE06, relaxed": 0.7}, "range_in_decades": 2.5}, "250 °C": {"prefactor_THz": 2.0, "log10_of_the_rate_per_second": {"r²SCAN": 2.5, "HSE06": 3.7, "DD-PBE0": 3.7, "HISS": 4.3, "HSE06, relaxed": 4.1}, "range_in_decades": 1.8}, "400 °C": {"prefactor_THz": 2.1, "log10_of_the_rate_per_second": {"r²SCAN": 4.8, "HSE06": 5.7, "DD-PBE0": 5.6, "HISS": 6.1, "HSE06, relaxed": 6.0}, "range_in_decades": 1.4}}}], "barriers_of_the_other_hops_that_were_found,_in_r²SCAN_at_the_lower_cutoff_eV": [1.3, 1.47, 1.95], "notes": ["r²SCAN's search also met a minimum 0.44 eV under the start, with the defect 4.8 Å away and 7 of the atoms moved by over 0.5 Å."]}], "note_on_the_runs": "A run of rough relaxations has up to four, with the time of all and the steps of the longest.", "run_times": ["rough r²SCAN relaxations of a search, in our DFT code, 6 runs (175 atoms): 144 to 1,225 s each on 4 vCPUs (AMD EPYC, AMD EPYC 9755, Intel Xeon).", "rough r²SCAN bands, with their saddles and descents, in our DFT code, 24 runs (175 atoms): 373 to 6,024 s each on 4 vCPUs (AMD EPYC, AMD EPYC 9755, Intel Xeon).", "r²SCAN saddle search and single point, in our DFT code, 2 runs (175 atoms): 248 to 518 s each on 8 vCPUs (AMD EPYC, Intel Xeon).", "single points in HSE06, DD-PBE0, HISS, with the search for lower states, in our DFT code, 4 runs (175 atoms): 42 to 61 s each on one H100.", "HSE06 saddle search and single point, in our DFT code (175 atoms): 35 s on one H100.", "r²SCAN relaxation and single point, in our DFT code, 2 runs (175 atoms): 206 to 256 s each on 8 vCPUs (AMD EPYC).", "HSE06 relaxation and single point, in our DFT code, 2 runs (175 atoms): 22 to 24 s each on one H100.", "the whole cell's rough r²SCAN force constants, by finite differences, in our DFT code, 3 runs (175 atoms): 211 to 212 s each on one H100.", "HSE06 relaxation and single point, in our DFT code, with no result as it stopped with an error: 2 s on one H100.", "HSE06 saddle search and single point, in our DFT code (175 atoms): 3,110 s on 16 vCPUs (Intel Xeon Platinum 8375C)."]}